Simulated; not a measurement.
{"formula": "Ca3Sn2N2", "space_group": "P2_1/m", "property": "plasma frequency and Fermi velocity", "method": {"name": "r²SCAN", "program": "The DFT code and BoltzTraP2 26.3.1", "known_error": "In our tests on 28 metals, its plasma frequencies missed the measured ones by 13% in the median and were mostly too high, most of all in the magnets Fe and FeSn, at 1.7 and 2.6 times the measured."}, "notes": ["BoltzTraP2 interpolated the bands from 1482 irreducible k-points. The sums over the Fermi surface are at 300 K, without spin–orbit coupling. The plasma frequency is Drude's, unscreened. All electrons are taken to have one mean free path λ, which isn't calculated. Correlations that make electrons heavier are left out."], "caution": "Some of these results are doubtful; see the notes after them.", "values": {"plasma_frequency_eV": 3.1, "rms_fermi_velocity_1e5_m_per_s": 6.93, "resistivity_times_mean_free_path_1e-16_ohm_m2": 38.2, "lowest_plasma_frequency_eV": 0.43, "highest_plasma_frequency_eV": 5.29, "resistivity_times_mean_free_path_along_best_axis_1e-16_ohm_m2": 13.2, "resistivity_times_mean_free_path_along_worst_axis_1e-16_ohm_m2": null}, "structure": {"cell": {"a": 9, "b": 3.731, "c": 9.53, "beta": 110.16}, "sites": [["Ca", "2e", 0.0026, 0.25, 0.1586], ["Ca", "2e", 0.651, 0.25, 0.8609], ["Ca", "2e", 0.8445, 0.25, 0.4503], ["Sn", "2e", 0.2851, 0.25, 0.8473], ["Sn", "2e", 0.3852, 0.25, 0.4318], ["N", "2e", 0.0664, 0.25, 0.6686], ["N", "2e", 0.1792, 0.25, 0.0172]], "relaxed_in": "r²SCAN", "starting_structure": "a guess, made by putting other elements into a known structure and scaling its cell"}, "ground_state": {"method": "r²SCAN", "program": "dft", "energy_above_hull_meV_per_atom": 48, "magnetic_order": "none"}, "notes_on_the_results": {"notes": ["The plasma frequency is 5.29 eV along b, 0.81 at 12° from c and 0.43 at 12° from the normal to the bc plane, with a root mean square of 3.10. On their own k-mesh, these sums have 0.16 states per eV and atom at the Fermi level.", "The resistivity times λ is 13.2 × 10⁻¹⁶ Ω m² along b, 458 at 16° from c and 1500 at 16° from the normal to the bc plane, with a harmonic mean of 38.2. A product of over 999 isn't given as a value, since it is only rough, and the k-mesh's noise can make it far too low.", "Its free electrons move almost only along one direction. Such a metal often opens a gap by a Peierls distortion, which needs a larger cell or less symmetry than the relaxation allows."]}, "run_times": {"this_property": ["r²SCAN single point with band energies, 7 runs (14 atoms, 144 k-points): from 11 s (bands at 198 k-points) to 54 s (bands at 1,482 k-points) on 16 vCPUs, summing to 2.8 min.", "BoltzTraP2, band interpolation and Boltzmann transport, 4 runs (14 atoms, 5 bands): from 3 s (72 irreducible k-points) to 16 s (1,482 irreducible k-points) on 4 vCPUs (AMD EPYC), summing to 26 s.", "Together these used 46 vCPU-minutes."]}}